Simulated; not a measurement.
{"material": "amorphous La₅₈Si₄₂ oxide", "family": "silicate, aluminate and oxynitride glasses", "design": {"Al": 0, "Mg": 0, "Sr": 0, "La": 58, "Y": 0, "Sc": 0, "Ta": 0, "Ti": 0, "nitrogen": 0}, "nominal_atomic_percent": {"La": 21.4, "Si": 15.5, "O": 63.1}, "method": "One small cell of this glass, which a learned potential quenched from the melt. r²SCAN in the DFT code relaxed the atoms without spin, in a cell whose volume the potential had set, and HSE06 was run on the result. A gap lies between a cell's highest filled and lowest empty levels at Γ, so tail and defect states count. The formation energy is from the elements' crystals and O₂ and N₂ molecules, with no correction. The quench is many orders of magnitude faster than any real melt's, and the glass has no hydrogen or pores, so a deposited film may be denser or lighter. This composition may crystallise or unmix when it is really melted.", "check_against_measurements": "None of these values has been checked against measurements.", "atoms_in_the_cell": {"La": 18, "O": 53, "Si": 13}, "shows_crystalline_order": false, "formation_energy_ev_per_atom": -3.422, "r2scan_gap_ev": 4.645, "hse06_gap_ev": 5.767, "relaxation": {"converged": true, "steps": 6, "energy_change_ev": -0.146, "largest_force_left_ev_per_angstrom": 0.037}, "structure_from_the_learned_potential": {"cubic_cell_side_angstrom": 10.781, "positions_angstrom": {"La": [[2.432, 8.779, 10.685], [5.558, 0.419, 1.488], [2.609, 3.401, 8.11], [2.676, 6.73, 5.529], [3.997, 0.171, 4.979], [3.805, 5.427, 1.607], [9.537, 2.89, 7.679], [8.826, 10.22, 9.662], [0.132, 5.659, 2.8], [10.778, 10.456, 6.055], [1.153, 1.057, 2.089], [6.982, 8.222, 6.969], [8.548, 3.147, 4.014], [8.701, 9.237, 2.859], [4.872, 0.303, 8.687], [5.466, 3.564, 5.796], [6.124, 7.954, 10.687], [6.532, 3.618, 10.593]], "O": [[3.928, 7.207, 0.31], [7.361, 9.726, 1.054], [1.668, 7.438, 7.487], [7.987, 2.765, 1.62], [0.342, 3.226, 3.567], [10.042, 7.651, 1.459], [5.735, 6.848, 8.519], [9.568, 0.682, 1.562], [8.431, 10.608, 4.917], [4.429, 4.697, 9.69], [5.146, 8.021, 5.542], [2.191, 9.703, 2.132], [5.966, 1.509, 10.236], [5.24, 9.503, 3.353], [4.539, 9.863, 10.753], [6.397, 5.706, 1.416], [3.616, 3.899, 3.795], [4.094, 5.209, 7.105], [1.664, 7.322, 3.139], [8.791, 1.972, 9.986], [10.044, 6.312, 7.626], [1.425, 3.629, 6.12], [6.81, 7.38, 3.386], [9.051, 4.597, 5.917], [7.464, 2.197, 5.93], [6.515, 4.691, 3.989], [10.227, 8.981, 7.879], [0.523, 3.92, 9.189], [10.199, 2.004, 5.593], [4.115, 1.877, 6.818], [0.114, 9.619, 3.661], [8.677, 7.331, 5.633], [8.65, 0.49, 7.426], [0.256, 6.207, 5.119], [0.783, 0.017, 10.463], [10.584, 2.971, 0.811], [6.387, 4.285, 8.058], [4.25, 6.88, 3.45], [4.915, 3.194, 1.568], [1.678, 1.211, 4.738], [8.506, 7.634, 10.07], [2.348, 9.155, 4.865], [0.326, 7.399, 9.798], [9.826, 5.368, 0.105], [6.191, 10.614, 6.399], [8.652, 5.454, 2.931], [5.457, 1.939, 3.914], [6.769, 9.489, 8.901], [2.726, 1.678, 9.664], [1.52, 4.901, 0.813], [3.42, 1.365, 2.618], [0.663, 1.194, 7.987], [2.547, 10.116, 8.589]], "Si": [[0.857, 2.609, 5.01], [0.211, 7.558, 8.129], [7.064, 5.781, 2.916], [5.162, 5.344, 8.376], [1.586, 8.909, 3.417], [1.62, 0.568, 9.161], [9.186, 2.057, 0.782], [4.307, 2.694, 2.996], [9.799, 7.025, 10.774], [0.307, 4.299, 10.724], [9.676, 6.105, 6.01], [5.322, 7.975, 3.917], [7.621, 0.577, 6.139]]}}, "structure_relaxed_by_dft": {"cubic_cell_side_angstrom": 10.781, "positions_angstrom": {"La": [[2.416, 8.762, 10.677], [5.543, 0.425, 1.439], [2.592, 3.438, 8.148], [2.723, 6.772, 5.549], [3.994, 0.229, 4.976], [3.801, 5.445, 1.595], [9.582, 2.885, 7.659], [8.844, 10.186, 9.652], [0.14, 5.664, 2.816], [10.776, 10.413, 6.057], [1.167, 1.08, 2.038], [7.026, 8.191, 6.955], [8.517, 3.146, 4.001], [8.671, 9.244, 2.86], [4.86, 0.302, 8.645], [5.468, 3.6, 5.815], [6.112, 7.956, 10.675], [6.522, 3.626, 10.576]], "O": [[3.92, 7.212, 0.301], [7.388, 9.74, 1.039], [1.701, 7.422, 7.522], [7.942, 2.72, 1.619], [0.352, 3.237, 3.605], [10.029, 7.664, 1.443], [5.728, 6.877, 8.494], [9.58, 0.681, 1.582], [8.378, 10.589, 4.898], [4.454, 4.74, 9.703], [5.168, 8.012, 5.538], [2.19, 9.735, 2.144], [5.903, 1.536, 10.191], [5.277, 9.535, 3.365], [4.53, 9.863, 10.719], [6.395, 5.749, 1.421], [3.628, 3.932, 3.802], [4.106, 5.215, 7.102], [1.687, 7.319, 3.079], [8.778, 1.951, 9.998], [10.086, 6.261, 7.619], [1.325, 3.564, 6.207], [6.843, 7.415, 3.39], [9.106, 4.573, 5.89], [7.455, 2.193, 5.956], [6.53, 4.724, 3.987], [10.228, 8.925, 7.878], [0.46, 3.894, 9.218], [10.155, 1.945, 5.563], [4.105, 1.933, 6.816], [0.107, 9.568, 3.669], [8.712, 7.287, 5.631], [8.647, 0.435, 7.407], [0.324, 6.211, 5.138], [0.809, 0.018, 10.473], [10.532, 2.974, 0.857], [6.41, 4.326, 8.072], [4.275, 6.905, 3.432], [4.934, 3.21, 1.577], [1.671, 1.205, 4.777], [8.495, 7.612, 10.038], [2.348, 9.132, 4.855], [0.33, 7.376, 9.807], [9.803, 5.368, 0.132], [6.168, 10.634, 6.394], [8.659, 5.459, 2.92], [5.471, 1.969, 3.937], [6.797, 9.493, 8.892], [2.713, 1.693, 9.634], [1.507, 4.851, 0.833], [3.43, 1.406, 2.64], [0.635, 1.168, 8.0], [2.54, 10.121, 8.586]], "Si": [[0.82, 2.582, 5.039], [0.226, 7.513, 8.138], [7.072, 5.808, 2.912], [5.17, 5.368, 8.372], [1.59, 8.902, 3.402], [1.619, 0.569, 9.162], [9.153, 2.036, 0.794], [4.335, 2.729, 3.007], [9.781, 7.02, 10.763], [0.268, 4.283, 10.751], [9.725, 6.08, 6.005], [5.338, 8.002, 3.909], [7.606, 0.571, 6.134]]}}, "run_times": ["a learned potential's quench at 7 K/ps in LAMMPS, 4 melts to a run, 4 runs (401 atoms): 3,393 to 3,987 s each on 4 vCPUs (AMD EPYC).", "a learned potential's quench of 6 small cells in LAMMPS (84 atoms): 252 s on 4 vCPUs (AMD EPYC).", "r²SCAN relaxation, 6 runs (84 atoms): 30 to 91 s each on 16 vCPUs (AMD EPYC).", "r²SCAN single point, 6 runs (84 atoms): 10 to 13 s each on 16 vCPUs (AMD EPYC).", "HSE06 single point, 6 runs (84 atoms): 21 to 32 s each on 16 vCPUs (AMD EPYC)."]}